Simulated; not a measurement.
{"material": "P3₁21 GeO₂(10-11) on Fm-3m LuN(100)", "family": "junctions of semiconductors and insulators", "design": {"substrate": "LuN", "film": "GeO2 P3_121", "fit": 1}, "method": "One abrupt interface between two stoichiometric slabs in vacuum, at 0 K, with the film strained to the substrate. Indices are on the axes of each space group's standard setting. Each crystal was relaxed beforehand in r²SCAN+rVV10 in VASP. The learned potential PET-MAD ranked its faces and endings, and with D3 chose the arrangement, and but for magnetic metals and some other magnets set the film's thinning and inner displacements and each slab's far face, which DFT holds as they are. r²SCAN+rVV10 in our DFT code (PAW, 480 eV, dipole correction) relaxed up to 6 Å on each side of the interface, and the same atoms of each slab alone, for up to three pairs of endings. The values are those of the pair with the highest work of separation less the cost of its two cuts, which is the potential's less what the bare slabs gain in DFT. That pair's bare film is then compared, by its shape, with a table, made once beforehand, of the substrates that this library's calculations relaxed for the same cut of its face. Here the most like of them lies clearly above the lowest in a cell that tiles this one, of those with no more paired anions. So the film is also started from that lowest slab, strained to fit, and relaxed and run in the same way as the search's. It ends 0.81 J/m² lower, so the work of separation, the film's bare levels and the dipole are that film's. The field that carries the film's band edges to the interface in the joined cell is still fitted with the search's own film. Band edges are those of the unstrained bulk crystals in HSE06, plus any spin–orbit shift, lined up by the atoms' potentials in each slab's middle, and followed to the interface along any field there. The spin–orbit shifts of LuN and GeO₂ are from r²SCAN in VASP. A bare slab's levels follow its field only until a band edge reaches the Fermi level, but the dipole follows it all the way, as the joined cell's levels do.", "check_against_measurements": {"summary": "The valence offsets were compared with published measurements on 103 pairs, whatever face was measured, and the conduction offsets on 40, many of them derived from measured gaps. They were 0.91 and 0.93 eV off (root mean square). Half of the valence offsets were within 0.38 eV, but 19 missed by over 1 eV, and the worst by 3.9 eV. Sorted afterwards, those with a face that is said to be made neutral by a partly filled plane, or with a warning of a field, did no better than predicting no change, and those with a gap of over 6 eV were about 1.2 eV off. The work and the dipole are unchecked. About a fifth of the library was added after this comparison: most of its magnets, ordered alloys and semimetals, every crystal of over 24 atoms, and those with Pr, Nd or a noble gas.", "properties": {"valence offset": {"bar": "missed, with a mean error in a change of 0.92 eV, against a bar of 0.35 and 1.76 for predicting no change", "least_change_taken_as_resolved": "0.95 eV"}, "conduction offset": {"bar": "missed, with a mean error in a change of 0.70 eV, against a bar of 0.35 and 1.42 for predicting no change", "least_change_taken_as_resolved": "0.95 eV"}}}, "known_limit": "Where our DFT code holds a lanthanide's 4f shell in the core, it uses pslibrary's PAW files with an added f projector. That projector was set by agreement with VASP, so a repeat in VASP isn't wholly independent. Our DFT code often warns that a k-mesh, which is shifted off Γ, lacks the crystal's symmetry. For 107 bulk crystals with that warning, the HSE06 gaps were within 0.1 eV of VASP's. Its effect on the slabs is untested.", "warnings": ["The 4f electrons of Lu are held in the core, as for a trivalent atom, by pslibrary's PAW files with an added f projector that was set by agreement with VASP.", "Nothing tests how far the two crystals would react in time, or whether this interface could be grown. Other faces, endings or oxygen contents can give very different values."], "caution": "Some of these results are doubtful; see the notes after them.", "substrate": {"formula": "LuN", "space_group": "Fm-3m", "lattice_lengths_A": [4.716, 4.716, 4.716], "face": "(100)", "cells_in_the_ending": 1, "outer_planes_before_relaxing": "LuN, LuN at 2.4 Å", "on_the_relaxed_bare_face": "each element's outermost atom lies at a depth of 0.0 Å for Lu and 0.0 Å for N", "hse06_gap_eV": 1.06, "r2scan_rvv10_gap_without_spin_orbit_coupling_eV": 0.58, "spin_orbit_coupling_included": true, "bare_ionisation_energy_eV": 3.95, "bare_electron_affinity_eV": 2.88}, "film": {"formula": "GeO2", "space_group": "P3_121", "lattice_lengths_A": [4.927, 4.927, 5.651], "face": "(10-11)", "cells_in_the_ending": 1, "outer_planes_before_relaxing": "O, GeO at 0.9 Å, GeO₂ at 1.3 Å, GeO at 1.8 Å", "on_the_relaxed_bare_face": "each element's outermost atom lies at a depth of 0.0 Å for O and 1.1 Å for Ge", "note": "The lattice lengths are the unstrained crystal's, and the bare levels the strained film's.", "hse06_gap_eV": 5.43, "r2scan_rvv10_gap_without_spin_orbit_coupling_eV": 4.14, "spin_orbit_coupling_included": true, "bare_ionisation_energy_eV": 9.5, "bare_electron_affinity_eV": 4.07}, "fit": "1 cell of GeO₂(10-11) on 3 of LuN(100), with [1-210] along [001], in 33.4 Å² and 114 atoms; the film is strained by −0.1% and −4.3% in the plane and +1.3% along its normal", "values": {"valence_offset_eV": -3.13, "conduction_offset_eV": 1.23, "work_of_separation_J_per_m2": 1.84, "shortest_distance_across_A": 1.9, "interface_dipole_eV": 2.47, "alignment": "straddling (type I), with the lower conduction edge in LuN and the higher valence edge in LuN"}, "standard_errors": {}, "definitions": {"valence_offset_eV": "The film's valence edge less the substrate's.", "conduction_offset_eV": "The film's conduction edge less the substrate's.", "work_of_separation_J_per_m2": "The energy to part the interface into two relaxed slabs, with the film still strained.", "shortest_distance_across_A": "The shortest distance between an atom of the substrate and one of the film.", "interface_dipole_eV": "How far joining raises the film's levels against the substrate's, from where a common vacuum level puts them."}, "search": ["the learned potential PET-MAD, with D3's dispersion, relaxed 32 placings, and has a work of separation of 2.63 J/m² for this one, against its own bare slabs", "LuN ends, before relaxing and in one cell of its face, in LuN, LuN at 2.4 Å", "GeO₂ ends, before relaxing and in one cell of its face, in O, GeO at 0.9 Å, GeO₂ at 1.3 Å, GeO at 1.8 Å", "GeO₂ is chiral, and the search may have laid it in either hand"], "other_endings": [], "bonding": "shortest distance across 1.90 Å (Ge–N, the film's atom first); contacts within 1.17 times their covalent radii and 0.7 Å of both atoms' shortest: Ge–N 6.0 per nm² at 1.90–2.11 Å, O–Lu 18.0 per nm² at 2.24–2.96 Å", "structure": {"cell_A": [[3.335, 3.335, 0.0], [-6.669, 3.335, 0.0], [0.0, 0.0, 56.0]], "symbols": "Lu N Lu N Lu N Lu N Lu N Lu N Lu N Lu N Lu N Lu N Lu N Lu N Lu N Lu N Lu N Lu N Lu N Lu N Lu N Lu N Lu N Lu N Lu N Lu N Lu N Lu N Lu N Lu N Lu N Lu N O O Ge O Ge O Ge O O O O Ge O Ge O Ge O O O O Ge O Ge O Ge O O O O Ge O Ge O Ge O O O O Ge O Ge O Ge O O O O Ge O Ge O Ge O O", "substrate_atoms": 60, "positions_from_the_learned_potential_A": [[-1.67, 5.0, 6.95], [-3.33, 3.34, 6.95], [-3.33, 3.33, 9.25], [-1.67, 5.0, 9.24], [-1.67, 5.0, 11.6], [-0.0, 3.33, 11.6], [-3.33, 3.33, 13.95], [-1.67, 5.0, 13.95], [-1.67, 5.0, 16.31], [-3.33, 3.33, 16.31], [-3.33, 3.33, 18.67], [-1.67, 5.0, 18.67], [-1.67, 5.0, 21.03], [-3.33, 3.33, 21.03], [-3.33, 3.33, 23.38], [-1.67, 5.0, 23.38], [-1.66, 4.99, 25.68], [-3.33, 3.34, 25.72], [-3.29, 3.32, 28.13], [-1.69, 5.03, 27.82], [-5.0, 5.0, 6.95], [-6.67, 3.34, 6.95], [-3.33, 6.67, 9.25], [1.67, 1.67, 9.24], [1.67, 1.67, 11.6], [-3.33, 3.33, 11.6], [0.0, 0.0, 13.95], [1.67, 1.67, 13.95], [-5.0, 5.0, 16.31], [0.0, 0.0, 16.31], [0.0, 0.0, 18.67], [-5.0, 5.0, 18.67], [1.67, 1.67, 21.03], [0.0, 0.0, 21.03], [0.0, 0.0, 23.38], [1.67, 1.67, 23.38], [-5.01, 4.99, 25.73], [3.31, 3.35, 25.77], [-3.28, 6.58, 28.07], [-5.0, 4.9, 28.17], [-1.67, 1.67, 6.95], [0.0, 3.34, 6.95], [0.0, 3.33, 9.25], [-1.67, 1.67, 9.24], [-1.67, 1.67, 11.6], [3.33, 3.33, 11.6], [0.0, 3.33, 13.95], [-1.67, 1.67, 13.95], [-1.67, 1.67, 16.31], [0.0, 3.33, 16.31], [0.0, 3.33, 18.67], [-1.67, 1.67, 18.67], [-1.67, 1.67, 21.03], [0.0, 3.33, 21.03], [0.0, 3.33, 23.38], [-1.67, 1.67, 23.38], [-1.67, 1.67, 25.75], [0.02, 3.32, 25.75], [-0.1, 3.47, 28.15], [-1.65, 1.71, 28.1], [0.76, 3.29, 49.05], [-5.84, 3.74, 48.33], [-2.41, 2.85, 46.91], [-2.85, 4.32, 47.7], [0.61, 2.12, 47.9], [-0.42, 5.17, 47.17], [-2.06, 5.82, 47.28], [-0.92, 2.04, 46.88], [1.63, 2.22, 46.39], [-5.64, 2.83, 45.56], [-2.47, 3.33, 44.96], [0.95, 2.35, 44.81], [0.35, 3.98, 44.43], [-2.77, 5.06, 44.32], [-0.35, 1.39, 44.17], [-1.97, 1.93, 43.87], [-4.4, 5.18, 43.76], [-1.76, 5.38, 42.95], [-2.14, 2.42, 42.23], [0.92, 3.14, 41.41], [-2.27, 5.52, 41.28], [0.44, 0.44, 40.92], [-2.61, 1.45, 40.86], [-3.62, 4.52, 40.83], [1.45, 1.79, 40.46], [-0.92, 5.03, 40.31], [-1.61, 1.9, 39.5], [1.34, 2.28, 38.78], [-5.6, 2.99, 37.96], [-2.12, 2.04, 37.83], [-2.75, 3.63, 37.47], [0.87, 1.3, 37.41], [-0.14, 4.37, 37.38], [-1.74, 4.97, 37.01], [-0.77, 1.55, 36.86], [-4.79, 5.08, 36.06], [-1.84, 5.46, 35.33], [-2.12, 2.82, 34.58], [1.36, 1.86, 34.4], [0.74, 3.43, 33.95], [-2.32, 4.45, 33.99], [0.01, 0.86, 33.94], [-1.6, 1.48, 33.6], [-3.94, 4.73, 33.41], [-1.29, 4.81, 32.62], [-1.88, 2.06, 31.98], [2.36, 3.34, 30.21], [-1.62, 5.32, 31.0], [-5.28, 3.7, 31.11], [-1.62, 1.65, 30.3], [-2.96, 4.54, 30.15], [1.7, 1.71, 30.07], [-3.47, 1.8, 29.97], [-0.02, 2.48, 30.16]], "relaxed_positions_A": [[-1.67, 5.0, 6.95], [-3.33, 3.34, 6.95], [-3.33, 3.33, 9.25], [-1.67, 5.0, 9.24], [-1.67, 5.0, 11.6], [0.0, 3.33, 11.6], [-3.33, 3.33, 13.95], [-1.67, 5.0, 13.95], [-1.67, 5.0, 16.31], [-3.33, 3.33, 16.31], [-3.33, 3.33, 18.67], [-1.67, 5.0, 18.67], [-1.67, 5.0, 21.03], [-3.33, 3.33, 21.03], [-3.33, 3.33, 23.38], [-1.67, 5.0, 23.38], [-1.66, 5.0, 25.7], [-3.33, 3.34, 25.72], [-3.3, 3.32, 28.13], [-1.69, 5.04, 27.82], [-5.0, 5.0, 6.95], [-6.67, 3.34, 6.95], [-3.33, 6.67, 9.25], [1.67, 1.67, 9.24], [1.67, 1.67, 11.6], [-3.33, 3.33, 11.6], [0.0, 0.0, 13.95], [1.67, 1.67, 13.95], [-5.0, 5.0, 16.31], [0.0, 0.0, 16.31], [0.0, 0.0, 18.67], [-5.0, 5.0, 18.67], [1.67, 1.67, 21.03], [0.0, 0.0, 21.03], [0.0, 0.0, 23.38], [1.67, 1.67, 23.38], [-5.01, 5.0, 25.74], [3.3, 3.35, 25.78], [-3.27, 6.58, 28.08], [-4.99, 4.9, 28.15], [-1.67, 1.67, 6.95], [0.0, 3.34, 6.95], [0.0, 3.33, 9.25], [-1.67, 1.67, 9.24], [-1.67, 1.67, 11.6], [3.33, 3.33, 11.6], [0.0, 3.33, 13.95], [-1.67, 1.67, 13.95], [-1.67, 1.67, 16.31], [0.0, 3.33, 16.31], [0.0, 3.33, 18.67], [-1.67, 1.67, 18.67], [-1.67, 1.67, 21.03], [0.0, 3.33, 21.03], [0.0, 3.33, 23.38], [-1.67, 1.67, 23.38], [-1.66, 1.68, 25.76], [0.03, 3.32, 25.77], [-0.1, 3.48, 28.17], [-1.65, 1.72, 28.13], [0.75, 3.27, 49.0], [-5.85, 3.72, 48.28], [-2.42, 2.83, 46.87], [-2.87, 4.3, 47.65], [0.59, 2.1, 47.85], [-0.44, 5.15, 47.13], [-2.08, 5.8, 47.23], [-0.94, 2.02, 46.83], [1.61, 2.2, 46.35], [-5.66, 2.81, 45.51], [-2.48, 3.31, 44.91], [0.94, 2.33, 44.77], [0.33, 3.95, 44.38], [-2.79, 5.04, 44.28], [-0.37, 1.37, 44.12], [-1.98, 1.9, 43.83], [-4.42, 5.16, 43.71], [-1.78, 5.36, 42.91], [-2.16, 2.4, 42.18], [0.9, 3.12, 41.37], [-2.29, 5.5, 41.24], [0.42, 0.42, 40.87], [-2.63, 1.43, 40.82], [-3.64, 4.5, 40.79], [1.43, 1.76, 40.41], [-0.94, 5.01, 40.26], [-1.63, 1.88, 39.46], [1.32, 2.25, 38.73], [-5.62, 2.97, 37.92], [-2.14, 2.01, 37.79], [-2.76, 3.61, 37.42], [0.86, 1.28, 37.37], [-0.16, 4.35, 37.34], [-1.76, 4.95, 36.96], [-0.79, 1.53, 36.81], [-4.81, 5.06, 36.01], [-1.86, 5.44, 35.28], [-2.13, 2.8, 34.54], [1.35, 1.83, 34.34], [0.74, 3.42, 33.92], [-2.32, 4.42, 33.93], [-0.01, 0.84, 33.9], [-1.61, 1.47, 33.53], [-3.95, 4.7, 33.37], [-1.28, 4.82, 32.59], [-1.89, 2.05, 31.93], [2.37, 3.33, 30.21], [-1.62, 5.3, 30.96], [-5.27, 3.68, 31.08], [-1.62, 1.64, 30.23], [-2.97, 4.49, 30.15], [1.7, 1.71, 30.04], [-3.48, 1.77, 29.93], [-0.0, 2.46, 30.16]], "largest_force_eV_per_A": 0.044}, "notes_on_the_results": {"warnings": ["The slab of GeO₂ carries a field, by which its levels are put 0.28 eV higher at the interface than in its middle. The values are less sure for that.", "Alone, the slab of GeO₂ has states deep in its gap, as a face that isn't fully reconstructed does. Its bare levels, the dipole and the work may therefore be far from a real surface's, and so may the line-up where the crystals hardly bond.", "The joined cell has rearranged, moving an atom of O in GeO₂ by 1.9 Å, and another search could end elsewhere.", "Alone, the slab of GeO₂ has rearranged, moving an atom of O by 2.1 Å. Its bare levels are that slab's, and the work is measured against it.", "The joined cell is the search's own, and wasn't started again from the lower bare film, so it may not be the lowest. A lower one would have a higher work, and could have another line-up and dipole.", "The comparison with measurements had each search's own bare slabs and joined cell, so it doesn't test a work that is found this way."]}, "run_times": ["structure search with the learned potential PET-MAD and D3 (114 atoms): 455 s on 16 vCPUs (AMD EPYC).", "r²SCAN+rVV10 potentials and edges of a bulk crystal in our DFT code (2 atoms): 7 s on 16 vCPUs (AMD EPYC).", "HSE06 band edges of a bulk crystal in our DFT code (2 atoms): 9 s on 16 vCPUs (AMD EPYC).", "r²SCAN+rVV10 potentials and edges of a bulk crystal in our DFT code (9 atoms): 4 s on 16 vCPUs (AMD EPYC).", "HSE06 band edges of a bulk crystal in our DFT code (9 atoms): 9 s on 16 vCPUs (AMD EPYC).", "r²SCAN+rVV10 relaxation of a slab in our DFT code, 2 runs (60 to 114 atoms): 131 to 2,347 s each on 16 vCPUs (AMD EPYC, Intel Xeon).", "r²SCAN+rVV10 single point of a slab in our DFT code, 2 runs (60 to 114 atoms): 83 to 815 s each on 16 vCPUs (AMD EPYC).", "r²SCAN+rVV10 relaxation of a slab in our DFT code (54 atoms): 135 s on 16 vCPUs (Intel Xeon).", "r²SCAN+rVV10 single point of a slab in our DFT code (54 atoms): 81 s on 16 vCPUs (Intel Xeon).", "r²SCAN+rVV10 relaxation of the film that starts from the table's slab in our DFT code (54 atoms): 76 s on 16 vCPUs (Intel Xeon).", "r²SCAN+rVV10 single point of the film that starts from the table's slab in our DFT code (54 atoms): 74 s on 16 vCPUs (Intel Xeon).", "HSE06 band edges of LuN, at listed points and over the zone, in our DFT code (2 atoms): 8 s on 16 vCPUs (AMD EPYC).", "HSE06 band edges of GeO₂, at listed points and over the zone, in our DFT code (9 atoms): 12 s on 16 vCPUs (Intel Xeon)."]}